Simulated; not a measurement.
{"material": "Fm-3m GeTe(111) on P-3m1 CaZn₂P₂(0001)", "family": "junctions of semiconductors and insulators", "design": {"substrate": "CaZn2P2", "film": "GeTe Fm-3m", "fit": 1}, "method": "One abrupt interface between two stoichiometric slabs in vacuum, at 0 K, with the film strained to the substrate. Each crystal was relaxed beforehand in r²SCAN+rVV10 in VASP. The learned potential PET-MAD ranked its faces and endings, and with D3 chose the arrangement, and but for a ferromagnet set the film's thinning and inner displacements and each slab's far face, which DFT holds as they are. r²SCAN+rVV10 in our DFT code (PAW, 480 eV, dipole correction) relaxed up to 6 Å on each side of the interface, and the same atoms of each slab alone, for up to three pairs of endings. The values are those of the pair with the highest work of separation less what its two cuts cost in the potential. Band edges are those of the unstrained bulk crystals in HSE06, plus any spin–orbit shift from r²SCAN in VASP, lined up by the atoms' potentials in each slab's middle, and followed to the interface along any field there.", "check_against_measurements": {"summary": "The valence offsets were compared with published measurements on 103 pairs, whatever face was measured, and the conduction offsets on 40, many of them derived from measured gaps. They were 0.91 and 0.93 eV off (root mean square). Half of the valence offsets were within 0.38 eV, but 19 missed by over 1 eV, and the worst by 3.9 eV. Sorted afterwards, those with a face that is said to be made neutral by a partly filled plane, or with a warning of a field, did no better than predicting no change, and those with a gap of over 6 eV were about 1.2 eV off. The work and the dipole are unchecked. About a fifth of the library was added after this comparison: most of its magnets, ordered alloys and semimetals, every crystal of over 24 atoms, and those with Pr, Nd or a noble gas.", "properties": {"valence offset": {"bar": "missed, with a mean error in a change of 0.92 eV, against a bar of 0.35 and 1.76 for predicting no change", "least_change_taken_as_resolved": "0.95 eV"}, "conduction offset": {"bar": "missed, with a mean error in a change of 0.70 eV, against a bar of 0.35 and 1.42 for predicting no change", "least_change_taken_as_resolved": "0.95 eV"}}}, "known_limit": "Our DFT code often warns that a k-mesh, which is shifted off Γ, lacks the crystal's symmetry. For 107 bulk crystals with that warning, the HSE06 gaps were within 0.1 eV of VASP's. Its effect on the slabs is untested.", "warnings": ["Spin–orbit coupling may close or invert GeTe's gap, which these edges don't allow for, so they may be out by a few tenths of an eV.", "Nothing tests whether the two crystals would react, or whether this interface could be grown. Other faces, endings or oxygen contents can give very different values."], "caution": "Some of these results are doubtful; see the notes after them.", "substrate": {"formula": "CaZn2P2", "space_group": "P-3m1", "lattice_lengths_A": [4.004, 4.004, 6.79], "face": "(0001)", "cells_in_the_ending": 1, "outer_planes_before_relaxing": "Zn, P at 0.7 Å, Ca at 2.5 Å", "hse06_gap_eV": 1.5, "spin_orbit_coupling_included": true, "bare_ionisation_energy_eV": 4.85, "bare_electron_affinity_eV": 3.35}, "film": {"formula": "GeTe", "space_group": "Fm-3m", "lattice_lengths_A": [5.945, 5.945, 5.945], "face": "(111)", "cells_in_the_ending": 2, "outer_planes_before_relaxing": "Ge, Te₂ at 1.7 Å", "hse06_gap_eV": 0.28, "spin_orbit_coupling_included": true, "bare_ionisation_energy_eV": 4.36, "bare_electron_affinity_eV": 4.08}, "fit": "2 cells of GeTe(111) on 2 of CaZn₂P₂(0001), with [10-1] along [11-20], in 27.8 Å² and 68 atoms; the film is strained by −4.8% and −4.8% in the plane and +4.5% along its normal", "values": {"valence_offset_eV": 0.11, "conduction_offset_eV": -1.1, "work_of_separation_J_per_m2": 0.57, "shortest_distance_across_A": 2.51, "interface_dipole_eV": -0.38, "alignment": "between types I and II, as the two valence edges are nearly level"}, "standard_errors": {}, "definitions": {"valence_offset_eV": "The film's valence edge less the substrate's.", "conduction_offset_eV": "The film's conduction edge less the substrate's.", "work_of_separation_J_per_m2": "The energy to part the interface into two relaxed slabs, with the film still strained.", "shortest_distance_across_A": "The shortest distance between an atom of the substrate and one of the film.", "interface_dipole_eV": "How far joining raises the film's levels against the substrate's, from where a common vacuum level puts them."}, "search": ["the learned potential PET-MAD, with D3's dispersion, relaxed 32 placings, and has a work of separation of 0.70 J/m² for this one", "CaZn₂P₂ ends, before relaxing and in one cell of its face, in Zn, P at 0.7 Å, Ca at 2.5 Å", "GeTe(111) is made neutral by a partly filled outer plane, and ends, before relaxing and in 2 cells of its face, in Ge, Te₂ at 1.7 Å"], "other_endings": [], "bonding": "shortest distance across 2.51 Å (Ge–Zn, the film's atom first); contacts within 1.17 times their covalent radii and 0.7 Å of both atoms' shortest: Ge–Zn 3.6 per nm² at 2.51 Å, Te–Zn 3.6 per nm² at 2.92 Å", "structure": {"cell_A": [[4.004, 0.0, 0.0], [0.0, 6.935, 0.0], [0.0, 0.0, 67.2]], "symbols": "Zn P Ca P Zn Zn P Ca P Zn Zn P Ca P Zn Zn P Ca P Zn Zn P Ca P Zn Zn P Ca P Zn Zn P Ca P Zn Zn P Ca P Zn Ge Te Te Ge Ge Te Te Ge Ge Te Te Ge Ge Te Te Ge Ge Te Te Ge Ge Te Te Ge Ge Te Te Ge", "substrate_atoms": 40, "positions_from_the_learned_potential_A": [[2.0, 1.16, 7.5], [4.0, 2.31, 7.86], [4.0, 6.93, 9.77], [2.0, 1.16, 11.54], [0.0, 2.31, 12.24], [2.0, 1.16, 14.04], [0.0, 2.31, 14.75], [0.0, 0.0, 16.53], [2.0, 1.16, 18.32], [0.0, 2.31, 19.03], [2.0, 1.16, 20.83], [0.0, 2.31, 21.54], [0.0, 0.0, 23.32], [2.0, 1.16, 25.11], [0.0, 2.31, 25.82], [2.0, 1.16, 27.62], [4.0, 2.31, 28.3], [0.0, 0.01, 30.14], [2.0, 1.13, 31.98], [0.0, 2.29, 32.42], [4.0, 4.62, 7.5], [2.0, 5.78, 7.86], [2.0, 3.47, 9.77], [4.0, 4.62, 11.54], [2.0, 5.78, 12.24], [4.0, 4.62, 14.04], [2.0, 5.78, 14.75], [2.0, 3.47, 16.53], [4.0, 4.62, 18.32], [2.0, 5.78, 19.03], [4.0, 4.62, 20.83], [2.0, 5.78, 21.54], [2.0, 3.47, 23.32], [4.0, 4.62, 25.11], [2.0, 5.78, 25.82], [4.0, 4.62, 27.62], [2.0, 5.78, 28.3], [2.0, 3.46, 30.12], [0.0, 4.63, 31.83], [2.0, 5.74, 32.55], [3.99, 5.89, 59.7], [1.99, 4.64, 58.3], [3.99, 1.26, 58.2], [1.98, 0.12, 56.62], [3.99, 3.64, 56.14], [3.99, 5.87, 54.5], [1.98, 2.38, 54.62], [3.99, 1.27, 52.75], [1.98, 4.73, 52.75], [1.98, 0.11, 50.96], [3.99, 3.58, 50.96], [1.98, 2.42, 49.17], [3.99, 5.89, 49.17], [3.99, 1.27, 47.37], [1.98, 4.73, 47.37], [3.99, 3.58, 45.58], [1.98, 0.11, 45.58], [1.98, 2.42, 43.79], [3.99, 5.89, 43.79], [1.98, 4.73, 42.0], [3.99, 1.27, 42.0], [3.99, 3.62, 40.31], [1.99, 0.15, 39.92], [3.99, 5.75, 38.5], [1.99, 2.36, 38.05], [1.99, 4.95, 35.39], [3.99, 1.25, 36.51], [3.99, 3.32, 34.66]], "relaxed_positions_A": [[2.0, 1.16, 7.5], [4.0, 2.31, 7.86], [4.0, 6.93, 9.77], [2.0, 1.16, 11.54], [0.0, 2.31, 12.24], [2.0, 1.16, 14.04], [0.0, 2.31, 14.75], [0.0, 0.0, 16.53], [2.0, 1.16, 18.32], [0.0, 2.31, 19.03], [2.0, 1.16, 20.83], [0.0, 2.31, 21.54], [0.0, 0.0, 23.32], [2.0, 1.16, 25.11], [0.0, 2.31, 25.82], [2.0, 1.16, 27.62], [4.0, 2.3, 28.33], [-0.0, -0.01, 30.12], [2.0, 1.12, 32.01], [-0.0, 2.24, 32.4], [4.0, 4.62, 7.5], [2.0, 5.78, 7.86], [2.0, 3.47, 9.77], [4.0, 4.62, 11.54], [2.0, 5.78, 12.24], [4.0, 4.62, 14.04], [2.0, 5.78, 14.75], [2.0, 3.47, 16.53], [4.0, 4.62, 18.32], [2.0, 5.78, 19.03], [4.0, 4.62, 20.83], [2.0, 5.78, 21.54], [2.0, 3.47, 23.32], [4.0, 4.62, 25.11], [2.0, 5.78, 25.82], [4.0, 4.62, 27.62], [2.0, 5.77, 28.33], [2.0, 3.45, 30.12], [-0.0, 4.61, 31.94], [2.0, 5.76, 32.61], [3.99, 5.96, 59.57], [1.99, 4.71, 58.17], [4.0, 1.32, 58.07], [1.99, 0.18, 56.49], [3.99, 3.7, 56.01], [4.0, 5.93, 54.37], [1.99, 2.45, 54.49], [3.99, 1.33, 52.63], [1.99, 4.8, 52.63], [1.99, 0.17, 50.83], [3.99, 3.64, 50.83], [1.99, 2.48, 49.04], [3.99, 5.95, 49.04], [3.99, 1.33, 47.25], [1.99, 4.8, 47.25], [3.99, 3.64, 45.45], [1.99, 0.17, 45.45], [1.99, 2.48, 43.66], [3.99, 5.95, 43.66], [1.99, 4.8, 41.87], [3.99, 1.33, 41.87], [3.99, 3.66, 40.2], [1.99, 0.22, 39.84], [3.99, 5.94, 38.34], [1.99, 2.45, 38.0], [2.0, 5.08, 35.45], [3.99, 1.27, 36.51], [4.0, 3.5, 34.57]], "largest_force_eV_per_A": 0.057}, "notes_on_the_results": {"warnings": ["Alone, the slab of GeTe has states deep in its gap, as a face that isn't fully reconstructed does. Its bare levels, the dipole and the work may therefore be far from a real surface's."]}, "run_times": ["structure search with the learned potential PET-MAD and D3 (68 atoms): 134 s on 16 vCPUs (AMD EPYC).", "r²SCAN+rVV10 potentials and edges of a bulk crystal in our DFT code, 2 runs (2 to 5 atoms): 3 to 6 s each on 16 vCPUs (AMD EPYC).", "HSE06 band edges of a bulk crystal in our DFT code, 2 runs (2 to 5 atoms): 5 to 8 s each on 16 vCPUs (AMD EPYC).", "r²SCAN+rVV10 relaxation of a slab in our DFT code, 3 runs (28 to 68 atoms): 25 to 142 s each on 16 vCPUs (AMD EPYC).", "r²SCAN+rVV10 single point of a slab in our DFT code, 3 runs (28 to 68 atoms): 19 to 91 s each on 16 vCPUs (AMD EPYC)."]}